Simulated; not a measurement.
{"formula": "RbAu2As", "space_group": "Cmcm", "property": "phonon spectrum", "method": {"name": "harmonic phonons by finite displacements in r²SCAN+rVV10", "program": "Our DFT code for the forces and phonopy 4.13 for the interpolation, with our own scripts for the force constants and sums", "known_error": "In our tests of r²SCAN, 11 of 136 crystals with a measured structure had an imaginary mode, and in 7 crystals whose lowest mode was at 20i to 73i cm⁻¹, VASP's lay within 9 cm⁻¹ of it."}, "notes": ["The force constants are from frozen waves at 6 distinct wavevectors, on a superlattice that is at least 9 Å across.", "The LO–TO splitting is from Born charges and ε∞ found by perturbation theory in our DFT code with r²SCAN.", "The optical frequencies at Γ are without the shift of the longitudinal modes.", "The zone's boundary is listed only where a wave doubles the cell.", "The dispersion's lines are in the reciprocal axes of the conventional cell, and run from Γ up to the wave that doubles the primitive cell. A point with * is interpolated, which is least sure for the lowest branches, and can make a real mode imaginary. At ζ = 0 the longitudinal modes have their shift for that direction. On a superlattice under 10 Å across, a low mode with * can be off by half or more, as one was in our test of HfVGe.", "A negative frequency is an imaginary one.", "Wavevectors q are in the reciprocal axes of the conventional cell. After ≡ comes the shortest equivalent one.", "The values leave out spin–orbit coupling."], "caution": "Some of these results are doubtful; see the notes after them.", "structure": {"cell": {"a": 4.733, "b": 14.019, "c": 7.113}, "sites": [["Rb", "4c", 0, 0.3696, 0.25], ["Au", "4a", 0, 0, 0], ["Au", "4c", 0, 0.6624, 0.25], ["As", "4c", 0, 0.1203, 0.25]], "relaxed_in": "r²SCAN+rVV10", "starting_structure": "a guess, made by putting other elements into another crystal's structure, and relaxing or resizing it with learned potentials"}, "values": {"has_imaginary_modes": true, "most_imaginary_frequency_cm-1": -20, "most_imaginary_at": "q = (1/2, 1/2, 1/2)", "highest_frequency_cm-1": 274, "optical_frequencies_at_gamma_cm-1": [3, 37, 43, 50, 56, 59, 63, 64, 66, 76, 81, 81, 82, 85, 93, 192, 214, 228, 236, 258, 272], "highest_longitudinal_frequency_at_gamma_cm-1": 274, "frequencies_at_zone_boundary_cm-1": {"q = (1/2, 1/2, 1/2)": [-20, -20, 43, 43, 49, 49, 56, 56, 64, 64, 73, 73, 81, 81, 86, 86, 132, 132, 197, 197, 222, 222, 259, 259], "q = (1/2, 1/2, 0)": [-17, 19, 40, 45, 47, 52, 52, 53, 56, 68, 73, 76, 78, 87, 90, 90, 127, 140, 177, 202, 220, 228, 250, 268], "q = (1, 0, 0) ≡ (0, 1, 0)": [5, 7, 15, 30, 37, 43, 51, 52, 59, 61, 62, 64, 75, 82, 84, 84, 86, 101, 190, 213, 229, 237, 258, 272], "q = (0, 0, 1/2)": [11, 11, 18, 18, 49, 49, 52, 52, 56, 56, 69, 69, 76, 76, 81, 81, 87, 87, 207, 207, 231, 231, 265, 265], "q = (1, 0, 1/2) ≡ (0, 1, 1/2)": [16, 16, 17, 17, 44, 44, 52, 52, 54, 54, 70, 70, 78, 78, 82, 82, 92, 92, 207, 207, 230, 230, 266, 266]}, "dispersion_cm-1": {"(ζ, 0, 0)": {"ζ = 0": [0, 0, 0, 3, 37, 43, 50, 56, 59, 63, 64, 66, 76, 81, 82, 85, 87, 93, 192, 214, 228, 236, 258, 274], "ζ = 1/4*": [8, 10, 41, 42, 43, 52, 53, 57, 58, 60, 73, 76, 79, 84, 86, 88, 101, 109, 185, 207, 224, 231, 256, 272], "ζ = 1/2*": [-17, 21, 41, 45, 47, 47, 52, 56, 56, 65, 76, 76, 79, 88, 88, 89, 127, 140, 177, 202, 220, 228, 250, 268], "ζ = 3/4*": [9, 23, 35, 43, 44, 50, 53, 57, 60, 66, 75, 78, 79, 82, 84, 86, 100, 111, 183, 206, 225, 232, 256, 271], "ζ = 1": [5, 7, 15, 30, 37, 43, 51, 52, 59, 61, 62, 64, 75, 82, 84, 84, 86, 101, 190, 213, 229, 237, 258, 272]}, "(0, ζ, 0)": {"ζ = 0": [0, 0, 0, 3, 37, 43, 50, 56, 59, 63, 64, 68, 76, 81, 81, 82, 93, 94, 192, 214, 228, 237, 258, 272], "ζ = 1/4*": [-7, 2, 10, 11, 37, 43, 50, 56, 58, 63, 64, 68, 76, 81, 82, 82, 93, 95, 192, 213, 228, 237, 258, 272], "ζ = 1/3*": [-8, 3, 11, 15, 37, 43, 50, 55, 58, 63, 64, 67, 76, 81, 82, 82, 92, 96, 191, 213, 228, 237, 258, 272], "ζ = 1/2*": [-7, 4, 14, 21, 37, 43, 51, 54, 57, 62, 64, 66, 76, 82, 82, 83, 91, 97, 191, 213, 228, 237, 258, 272], "ζ = 3/4*": [3, 5, 15, 28, 37, 43, 52, 52, 57, 62, 64, 64, 75, 82, 83, 83, 88, 100, 190, 213, 229, 237, 258, 272], "ζ = 1": [5, 7, 15, 30, 37, 43, 51, 52, 59, 61, 62, 64, 75, 82, 84, 84, 86, 101, 190, 213, 229, 237, 258, 272]}, "(0, 0, ζ)": {"ζ = 0": [0, 0, 0, 3, 37, 43, 50, 56, 59, 63, 64, 66, 76, 81, 81, 85, 91, 93, 192, 214, 229, 236, 258, 272], "ζ = 1/8*": [4, 4, 5, 10, 39, 43, 48, 56, 60, 61, 65, 67, 75, 81, 81, 85, 90, 92, 193, 213, 229, 235, 259, 272], "ζ = 1/4*": [8, 8, 9, 17, 43, 45, 46, 56, 58, 63, 65, 70, 74, 80, 81, 84, 89, 90, 197, 213, 229, 234, 260, 270], "ζ = 3/8*": [10, 11, 14, 20, 47, 47, 48, 56, 57, 58, 67, 71, 73, 78, 81, 82, 87, 88, 202, 211, 230, 233, 263, 268], "ζ = 1/2": [11, 11, 18, 18, 49, 49, 52, 52, 56, 56, 69, 69, 76, 76, 81, 81, 87, 87, 207, 207, 231, 231, 265, 265]}}, "density_of_states": {"bin_width_cm-1": 20, "percent_of_modes": [6, 4, 24, 18, 16, 2, 3, 0, 0, 4, 5, 8, 3, 5], "percent_imaginary": 2.5}, "mean_frequency_cm-1": null, "zero_point_energy_meV_per_atom": null, "vibrational_entropy_J_per_K_mol_atoms": null, "isochoric_heat_capacity_J_per_K_mol_atoms": null}, "ground_state": {"method": "r²SCAN+rVV10", "program": "our DFT code", "energy_above_hull_meV_per_atom": 36, "magnetic_order": "none"}, "notes_on_the_results": {"notes": ["There are imaginary modes at 2 of the 6 wavevectors that were calculated. The lowest calculated mode is 20i cm⁻¹ at q = (1/2, 1/2, 1/2). It has 56% of its kinetic energy on Au and 40% on As. As moves furthest. So the crystal would probably distort at 0 K, unless zero-point motion prevents it. Heat can make such a structure stable, which harmonic phonons can't show.", "The sums over the modes don't count as values, since they need every mode to be real. With every imaginary mode, which is 2.5% of all, taken as a real one of the same size, the sums over the zone give a mean frequency of 104 cm⁻¹, a zero-point energy of 19.3 meV per atom, and at 298 K an entropy of 50.2 and a heat capacity of 24.2 J/(K·mol of atoms). The lowest gap in the spectrum runs from 140 to 177 cm⁻¹.", "The remaining notes are on the crystal's structure and ground state.", "At its size, the gap in r²SCAN+rVV10 is typically 20 to 40% too narrow, by our tests, and can be under half the real one."]}, "run_times": {"this_property": ["Our DFT code, r²SCAN+rVV10 single point, 39 runs: from 8 s (8 atoms, 128 k-points) to 56 s (16 atoms, 64 k-points) on 16 vCPUs, summing to 18 min.", "Our DFT code, r²SCAN DFPT permittivity and Born charges with their ground state (8 atoms, 120 k-points, 1,440-point k-mesh for the density and further k-points of its own for the field's response): 5.6 min on 16 vCPUs (Intel Xeon).", "phonopy, phonon spectrum and thermal properties from given force constants (8 atoms): 3 s on 4 vCPUs (AMD EPYC).", "phonopy, phonon density of states from given force constants (8 atoms): 3 s on 4 vCPUs (AMD EPYC).", "phonopy, phonon dispersion from given force constants (8 atoms): 3 s on 4 vCPUs (AMD EPYC).", "Together these used 6.3 vCPU-hours."]}}